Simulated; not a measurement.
{"formula": "Ba7Sc7F34", "space_group": "C2/m", "property": "band gap", "method": {"name": "HSE06, without phonons or spin–orbit coupling", "program": "dft", "known_error": "We have no test on such magnets, and in our tests on 44 magnetic insulators of 3d metals HSE06 missed the measured gap by 0.7 eV on average."}, "notes": ["Coordinates of k are in the reciprocal axes of the conventional cell.", "The remaining notes are on the crystal's structure and ground state.", "r²SCAN can choose the wrong magnetic order, or give one to a crystal that really has none."], "caution": "The crystal's structure or ground state is in some doubt; see the notes after the results.", "values": {"band_gap_eV": 0.65, "gap_type": "direct", "valence_top_at": "zone-boundary point k = (1, 0, −0.5)", "conduction_bottom_at": "zone-boundary point k = (1, 0, −0.5)", "least_direct_gap_eV": 0.65, "sizes_of_the_largest_moments_within_atomic_spheres_μB": {"Sc": 0.49}}, "structure": {"cell": {"a": 17.226, "b": 11.656, "c": 7.916, "beta": 102.68}, "sites": [["Ba", "2a", 0, 0, 0], ["Ba", "4i", 0.2612, 0, 0.1241], ["Ba", "8j", 0.145, 0.302, 0.2896], ["Sc", "2d", 0, 0.5, 0.5], ["Sc", "4i", 0.1728, 0, 0.5332], ["Sc", "8j", 0.1073, 0.2429, 0.7961], ["F", "4i", 0.1158, 0, 0.2866], ["F", "4i", 0.2539, 0, 0.7625], ["F", "4i", 0.431, 0, 0.6818], ["F", "8j", 0.0059, 0.2053, 0.1993], ["F", "8j", 0.0806, 0.3646, 0.6061], ["F", "8j", 0.1051, 0.1255, 0.6012], ["F", "8j", 0.1225, 0.371, 0.968], ["F", "8j", 0.1333, 0.1268, 0.9914], ["F", "8j", 0.2235, 0.2628, 0.8048], ["F", "8j", 0.2406, 0.1211, 0.455]], "relaxed_in": "r²SCAN", "starting_structure": "a guess, made by putting other elements into another crystal's structure, and relaxing or resizing it with learned potentials"}, "ground_state": {"method": "r²SCAN", "program": "dft", "energy_above_hull_meV_per_atom": 40, "band_gap_eV": 0.14, "magnetic_order": "ferromagnetic", "kind_of_order_is_decided_in_this_method": false}, "notes_on_the_results": {"notes": ["Both edges belong to the majority spin.", "The valence bands are as high at the zone-boundary point k = (0.5, 0.5, −0.5), to within 0.01 eV.", "The remaining notes are on the crystal's structure and ground state.", "The magnetic order is undecided, since the lowest states are too close to rank with confidence. The spins lie 7.9 Å or more apart and hardly couple, so they would be paramagnetic at all but the lowest temperatures."]}, "run_times": {"this_property": ["HSE06 single point with band energies, 2 runs (48 atoms, 9 k-points, spin-polarised): 88 s (bands at 5 k-points) and 1.8 min (bands at 6 k-points) on 32 vCPUs (AMD EPYC)."]}}